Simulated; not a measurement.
{"material": "P4/mbm Hf₃Ge₂(100) on I-42m NiSi₃P₄(100)", "family": "metals on semiconductors and insulators", "design": {"substrate": "NiSi3P4", "film": "Hf3Ge2", "fit": 1}, "method": "One abrupt interface between two stoichiometric slabs in vacuum, at 0 K, with the film strained to the substrate. Indices are on the axes of each space group's standard setting. Each crystal was relaxed beforehand in r²SCAN+rVV10 in VASP. The learned potential PET-MAD ranked its faces and endings, and with D3 chose the arrangement, and but for magnetic metals and some other magnets set the film's thinning and inner displacements and each slab's far face, which DFT holds as they are. r²SCAN+rVV10 in our DFT code (PAW, 480 eV, dipole correction) relaxed up to 6 Å on each side of the interface, and the same atoms of each slab alone, for up to three pairs of endings. The values are those of the pair with the highest work of separation less the cost of its two cuts, which is the potential's less what the bare slabs gain in DFT. Band edges are those of the unstrained bulk crystals in HSE06, plus any spin–orbit shift from r²SCAN in VASP, lined up by the atoms' potentials in each slab's middle, and followed to the interface along any field there.", "check_against_measurements": {"summary": "The barriers were compared with published measurements on 249 pairs, whatever face was measured and with a pair's two barriers related by its measured gap, and were 0.45 eV off for electrons and 0.53 for holes (root mean square), with the largest misses on wide gaps. Their differences between two substrates under one metal beat predicting none, though for electrons only narrowly without the gaps of over 5 eV, but those between two metals on one substrate didn't: they were 0.44 eV off against 0.38, though 70% of those measured at 0.2 eV or more had the right sign. The works were compared with those of 62 pairs, mostly from liquid drops on ceramics or glass and then raised by 28% (the median by which the solid metals' calculated surface energies exceed their liquids' measured surface tensions), and were 0.76 J/m² too high on average, most of all on nitrides, SiC and diamond, and their differences were worse than predicting none (1.04 against 0.54 J/m²). The dipole is unchecked. Where two metals' barriers were calculated to differ by 0.65 eV or more, the measured difference was typically a third of that, so a ranking of metals is the calculation's, and may not hold in real contacts. The 25 electron barriers that were calculated at 0.6 eV or less, with 1.5 eV or more for holes, were 0.5 eV too low on average. About a fifth of the library was added after this comparison: most of its magnets, ordered alloys and semimetals, every crystal of over 24 atoms, and those with Pr, Nd or a noble gas. Eleven electron barriers with those metals, seven of them Cr's, were then 0.77 eV off, or 0.43 without Cr on BN, which was 2.2 eV too low. Three more were stopped unfinished.", "properties": {"electron barrier": {"bar": "missed, with an error in a change of substrate of 0.63 eV, against a bar of 0.40 and 1.31 for predicting no change", "least_change_taken_as_resolved": "0.65 eV"}, "hole barrier": {"bar": "missed, with an error in a change of substrate of 0.80 eV, against a bar of 0.40 and 1.71 for predicting no change", "least_change_taken_as_resolved": "0.8 eV"}}, "failed": {"a barrier's change between two metals on one substrate": "an error of 0.44 eV, against a bar of 0.40 and 0.38 for predicting no change", "work of separation": "an error in a change of 1.04 J/m², against a bar of 0.45 and 0.54 for predicting no change"}}, "warnings": ["Nothing tests how far the two crystals would react in time, or whether this interface could be grown. Other faces, endings or oxygen contents can give very different values."], "caution": "Some of these results are doubtful; see the notes after them.", "substrate": {"formula": "NiSi3P4", "space_group": "I-42m", "lattice_lengths_A": [5.155, 5.155, 10.338], "face": "(100)", "cells_in_the_ending": 1, "outer_planes_before_relaxing": "P₂, NiSi₃ at 1.3 Å, P₄ at 2.6 Å (the cut goes through a plane of P₄, and leaves it partly filled, with P₂)", "on_the_relaxed_bare_face": "each element's outermost atom lies at a depth of 0.0 Å for P, 1.2 Å for Si and 1.7 Å for Ni", "hse06_gap_eV": 0.91, "r2scan_rvv10_gap_without_spin_orbit_coupling_eV": 0.42, "spin_orbit_coupling_included": false, "bare_ionisation_energy_eV": 5.35, "bare_electron_affinity_eV": 4.44}, "film": {"formula": "Hf3Ge2", "space_group": "P4/mbm", "lattice_lengths_A": [7.088, 7.088, 3.684], "face": "(100)", "cells_in_the_ending": 1, "outer_planes_before_relaxing": "Hf, HfGe at 1.1 Å, HfGe at 2.5 Å", "on_the_relaxed_bare_face": "each element's outermost atom lies at a depth of 0.0 Å for Hf and 0.7 Å for Ge", "note": "The lattice lengths are the unstrained crystal's, and the bare levels the strained film's.", "bare_work_function_eV": 3.51}, "fit": "4 cells of Hf₃Ge₂(100) on 2 of NiSi₃P₄(100), with [012] along [010], in 106.6 Å² and 224 atoms; the film is strained by +3.0% and −0.9% in the plane and −0.3% along its normal", "values": {"electron_barrier_eV": 0.57, "hole_barrier_eV": 0.34, "work_of_separation_J_per_m2": 3.08, "shortest_distance_across_A": 2.42, "interface_dipole_eV": -1.5}, "standard_errors": {"work_of_separation_J_per_m2": 0.06, "electron_barrier_eV": 0.2, "hole_barrier_eV": 0.2, "interface_dipole_eV": 0.2}, "definitions": {"electron_barrier_eV": "The substrate's conduction edge less the Fermi level.", "hole_barrier_eV": "The Fermi level less the substrate's valence edge.", "work_of_separation_J_per_m2": "The energy to part the interface into two relaxed slabs, with the film still strained.", "shortest_distance_across_A": "The shortest distance between an atom of the substrate and one of the film.", "interface_dipole_eV": "How far joining raises the film's levels against the substrate's, from where a common vacuum level puts them.", "standard_errors": "Rough allowances for tied endings, a field in a slab, charge in r²SCAN's bands or a semimetal's gap on the k-mesh. They aren't statistical, and leave out the method's own error."}, "search": ["the learned potential PET-MAD, with D3's dispersion, relaxed 96 placings of 4 pairs of endings, and has a work of separation of 3.34 J/m² for this one", "NiSi₃P₄ ends, before relaxing and in one cell of its face, in P₂, NiSi₃ at 1.3 Å, P₄ at 2.6 Å (the cut goes through a plane of P₄, and leaves it partly filled, with P₂)", "Hf₃Ge₂ ends, before relaxing and in one cell of its face, in Hf, HfGe at 1.1 Å, HfGe at 2.5 Å"], "other_endings": ["in the same DFT with NiSi₃P₄ ending in another arrangement of the same planes, which ranks 0.07 J/m² behind: electron barrier 0.52 eV, hole barrier 0.39 eV, dipole −1.58 eV and work of separation 3.20 J/m², with a bare ionisation energy of 5.48 eV for NiSi₃P₄ and Hf–P nearest across (its joined cell's furthest atom, of Si, moved 1.31 Å; less sure, for charge in r²SCAN's own bands, states deep in a bare slab's gap, a rearranged joined cell, a rearranged bare slab and the start of a reaction or of mixing)", "in the same DFT with Hf₃Ge₂ ending in HfGe, HfGe at 1.6 Å, Hf at 2.6 Å, which ranks 1.43 J/m² behind: electron barrier 0.39 eV, hole barrier 0.52 eV, dipole −0.65 eV and work of separation 1.66 J/m², with a bare work function of 4.18 eV for Hf₃Ge₂ and Ge–P nearest across (its joined cell's furthest atom, of P, moved 2.26 Å; less sure, for a field in a slab, states deep in a bare slab's gap, a rearranged joined cell, a rearranged bare slab and the start of a reaction or of mixing)", "another pair of endings ties with the first, in this ranking or in the potential's alone, so its values could have come first"], "bonding": "shortest distance across 2.42 Å (Hf–P, the film's atom first); contacts within 1.17 times their covalent radii and 0.7 Å of both atoms' shortest: Hf–P 15.0 per nm² at 2.42–2.97 Å, Ge–Si 1.9 per nm² at 2.43–2.47 Å, Ge–P 3.8 per nm² at 2.46–2.59 Å, Hf–Ni 3.8 per nm² at 2.58–2.98 Å, Hf–Si 9.4 per nm² at 2.73–3.15 Å", "structure": {"cell_A": [[10.31, 0.0, 0.0], [0.0, 10.338, 0.0], [0.0, 0.0, 50.4]], "symbols": "P P Ni Si Si Si P P P P Ni Si Si Si P P P P Ni Si Si Si P P P P Ni Si Si Si P P P P Ni Si Si Si P P P P Ni Si Si Si P P P P Ni Si Si Si P P P P Ni Si Si Si P P P P Ni Si Si Si P P P P Ni Si Si Si P P P P Ni Si Si Si P P P P Ni Si Si Si P P P P Ni Si Si Si P P P P Ni Si Si Si P P P P Ni Si Si Si P P P P Ni Si Si Si P P P P Ni Si Si Si P P P P Ni Si Si Si P P Ge Hf Hf Ge Hf Ge Hf Hf Ge Hf Ge Hf Hf Ge Hf Ge Hf Hf Ge Hf Ge Hf Hf Ge Hf Ge Hf Hf Ge Hf Ge Hf Hf Ge Hf Ge Hf Hf Ge Hf Ge Hf Hf Ge Hf Ge Hf Hf Ge Hf Ge Hf Hf Ge Hf Ge Hf Hf Ge Hf Ge Hf Hf Ge Hf Ge Hf Hf Ge Hf Ge Hf Hf Ge Hf Ge Hf Hf Ge Hf", "substrate_atoms": 144, "positions_from_the_learned_potential_A": [[1.7, 4.58, 6.89], [3.3, 6.23, 6.96], [0.87, 9.7, 8.63], [5.1, 5.34, 8.23], [2.26, 7.88, 8.3], [2.79, 2.78, 7.95], [4.04, 9.04, 9.29], [1.3, 1.42, 9.19], [3.86, 3.98, 9.56], [1.31, 6.38, 9.71], [2.6, 5.13, 10.87], [2.55, 10.32, 10.47], [10.3, 2.53, 10.68], [0.03, 7.82, 10.79], [1.3, 3.88, 11.98], [3.84, 6.44, 12.0], [1.31, 9.17, 12.05], [3.87, 1.19, 12.0], [0.0, 0.0, 13.29], [0.0, 5.17, 13.29], [2.58, 7.75, 13.29], [2.58, 2.58, 13.29], [3.91, 9.11, 14.54], [1.25, 1.23, 14.54], [3.82, 3.94, 14.62], [1.33, 6.4, 14.62], [2.58, 5.17, 15.87], [2.58, 0.0, 15.87], [5.15, 2.58, 15.87], [0.0, 7.75, 15.87], [1.33, 3.94, 17.11], [3.82, 6.4, 17.11], [1.25, 9.11, 17.2], [3.91, 1.23, 17.2], [0.0, 0.0, 18.45], [5.15, 5.17, 18.45], [2.58, 7.75, 18.45], [2.58, 2.58, 18.45], [3.91, 9.11, 19.69], [1.25, 1.23, 19.69], [3.82, 3.94, 19.78], [1.33, 6.4, 19.78], [2.58, 5.17, 21.02], [2.58, 0.0, 21.02], [0.0, 2.58, 21.02], [0.0, 7.75, 21.02], [1.33, 3.94, 22.27], [3.82, 6.4, 22.27], [1.25, 9.11, 22.36], [3.91, 1.23, 22.36], [0.0, 0.0, 23.6], [0.0, 5.17, 23.6], [2.58, 7.75, 23.6], [2.58, 2.58, 23.6], [3.87, 9.15, 24.83], [1.2, 1.27, 24.82], [3.85, 3.91, 24.93], [1.31, 6.44, 24.93], [2.6, 5.21, 26.09], [2.53, 0.04, 26.16], [10.28, 2.58, 26.21], [0.01, 7.77, 26.26], [1.38, 3.94, 27.32], [3.8, 6.41, 27.41], [1.4, 9.08, 27.61], [3.89, 1.24, 27.43], [0.69, 0.55, 28.71], [10.22, 5.03, 28.61], [3.48, 8.53, 28.8], [2.21, 2.25, 28.62], [3.74, 3.65, 29.8], [1.26, 6.28, 29.94], [6.86, 4.58, 6.89], [8.45, 6.23, 6.96], [6.03, 9.7, 8.63], [10.25, 5.34, 8.23], [7.42, 7.88, 8.3], [7.95, 2.78, 7.95], [9.19, 9.04, 9.29], [6.45, 1.42, 9.19], [9.02, 3.98, 9.56], [6.46, 6.38, 9.71], [7.76, 5.13, 10.87], [7.71, 10.32, 10.47], [5.15, 2.53, 10.68], [5.18, 7.82, 10.79], [6.46, 3.88, 11.98], [8.99, 6.44, 12.0], [6.47, 9.17, 12.05], [9.02, 1.19, 12.0], [5.15, 0.0, 13.29], [5.15, 5.17, 13.29], [7.73, 7.75, 13.29], [7.73, 2.58, 13.29], [9.06, 9.11, 14.54], [6.4, 1.23, 14.54], [8.98, 3.94, 14.62], [6.49, 6.4, 14.62], [7.73, 5.17, 15.87], [7.73, 0.0, 15.87], [10.31, 2.58, 15.87], [5.15, 7.75, 15.87], [6.49, 3.94, 17.11], [8.98, 6.4, 17.11], [6.4, 9.11, 17.2], [9.06, 1.23, 17.2], [5.15, 0.0, 18.45], [10.31, 5.17, 18.45], [7.73, 7.75, 18.45], [7.73, 2.58, 18.45], [9.06, 9.11, 19.69], [6.4, 1.23, 19.69], [8.98, 3.94, 19.78], [6.49, 6.4, 19.78], [7.73, 5.17, 21.02], [7.73, 0.0, 21.02], [5.15, 2.58, 21.02], [5.15, 7.75, 21.02], [6.49, 3.94, 22.27], [8.98, 6.4, 22.27], [6.4, 9.11, 22.36], [9.06, 1.23, 22.36], [5.15, 0.0, 23.6], [5.15, 5.17, 23.6], [7.73, 7.75, 23.6], [7.73, 2.58, 23.6], [9.11, 9.07, 24.84], [6.48, 1.16, 24.84], [8.93, 3.97, 24.96], [6.42, 6.47, 24.91], [7.59, 5.2, 26.23], [7.84, 10.29, 26.23], [5.2, 2.51, 26.11], [5.13, 7.88, 26.25], [6.66, 3.44, 27.47], [8.94, 6.48, 27.49], [6.59, 9.01, 27.57], [9.17, 1.17, 27.55], [4.98, 10.07, 28.47], [5.84, 5.47, 27.6], [8.22, 8.05, 29.22], [6.24, 0.95, 29.82], [8.8, 3.59, 29.47], [6.37, 6.34, 29.47], [0.6, 3.12, 43.51], [0.67, 5.77, 43.09], [8.58, 3.37, 42.13], [3.14, 5.66, 41.97], [1.23, 3.75, 40.87], [9.64, 1.85, 40.01], [1.67, 6.77, 39.77], [9.4, 4.19, 38.59], [1.92, 4.43, 38.33], [8.97, 1.17, 37.39], [0.55, 3.06, 36.46], [0.8, 5.89, 36.19], [8.55, 3.31, 35.03], [3.14, 5.65, 34.82], [1.31, 3.7, 33.9], [9.7, 1.86, 32.82], [1.66, 6.74, 32.72], [9.53, 4.32, 31.7], [1.93, 4.3, 31.39], [8.95, 1.16, 30.19], [8.33, 5.7, 43.51], [8.4, 8.35, 43.09], [6.0, 5.95, 42.13], [0.56, 8.24, 41.97], [8.97, 6.33, 40.87], [7.07, 4.43, 40.01], [9.4, 9.36, 39.77], [6.82, 6.77, 38.59], [9.65, 7.02, 38.33], [6.39, 3.75, 37.39], [8.28, 5.65, 36.46], [8.53, 8.48, 36.19], [5.95, 5.92, 35.01], [0.56, 8.24, 34.82], [9.0, 6.36, 33.92], [7.1, 4.43, 32.85], [9.45, 9.41, 32.77], [6.88, 6.88, 31.75], [9.53, 7.12, 31.32], [6.35, 3.78, 30.15], [5.76, 8.29, 43.51], [5.82, 0.6, 43.09], [3.43, 8.54, 42.13], [8.3, 0.49, 41.97], [6.39, 8.92, 40.87], [4.49, 7.02, 40.01], [6.83, 1.6, 39.77], [4.25, 9.35, 38.59], [7.07, 9.6, 38.33], [3.81, 6.33, 37.39], [5.7, 8.23, 36.46], [5.95, 0.72, 36.19], [3.36, 8.48, 35.03], [8.29, 0.5, 34.81], [6.33, 9.01, 33.88], [4.44, 7.1, 32.82], [6.84, 1.63, 32.7], [4.33, 9.42, 31.26], [7.17, 9.56, 31.28], [3.85, 6.24, 30.23], [3.18, 0.53, 43.51], [3.25, 3.18, 43.09], [0.85, 0.78, 42.13], [5.72, 3.07, 41.97], [3.81, 1.17, 40.87], [1.91, 9.6, 40.01], [4.25, 4.19, 39.77], [1.67, 1.6, 38.59], [4.49, 1.85, 38.33], [1.23, 8.92, 37.39], [3.13, 0.48, 36.46], [3.37, 3.31, 36.19], [0.82, 0.72, 35.01], [5.72, 3.07, 34.81], [3.82, 1.16, 33.86], [1.99, 9.6, 32.8], [4.29, 4.22, 32.72], [1.66, 1.52, 31.29], [4.47, 1.81, 31.32], [1.15, 8.85, 30.27]], "relaxed_positions_A": [[1.7, 4.58, 6.89], [3.3, 6.23, 6.96], [0.87, 9.7, 8.63], [5.1, 5.34, 8.23], [2.26, 7.88, 8.3], [2.79, 2.78, 7.95], [4.04, 9.04, 9.29], [1.3, 1.42, 9.19], [3.86, 3.98, 9.56], [1.31, 6.38, 9.71], [2.6, 5.13, 10.87], [2.55, 10.32, 10.47], [10.3, 2.53, 10.68], [0.03, 7.82, 10.79], [1.3, 3.88, 11.98], [3.84, 6.44, 12.0], [1.31, 9.17, 12.05], [3.87, 1.19, 12.0], [0.0, 0.0, 13.29], [0.0, 5.17, 13.29], [2.58, 7.75, 13.29], [2.58, 2.58, 13.29], [3.91, 9.11, 14.54], [1.25, 1.23, 14.54], [3.82, 3.94, 14.62], [1.33, 6.4, 14.62], [2.58, 5.17, 15.87], [2.58, 0.0, 15.87], [5.15, 2.58, 15.87], [0.0, 7.75, 15.87], [1.33, 3.94, 17.11], [3.82, 6.4, 17.11], [1.25, 9.11, 17.2], [3.91, 1.23, 17.2], [0.0, 0.0, 18.45], [5.15, 5.17, 18.45], [2.58, 7.75, 18.45], [2.58, 2.58, 18.45], [3.91, 9.11, 19.69], [1.25, 1.23, 19.69], [3.82, 3.94, 19.78], [1.33, 6.4, 19.78], [2.58, 5.17, 21.02], [2.58, 0.0, 21.02], [0.0, 2.58, 21.02], [0.0, 7.75, 21.02], [1.33, 3.94, 22.27], [3.82, 6.4, 22.27], [1.25, 9.11, 22.36], [3.91, 1.23, 22.36], [0.0, 0.0, 23.6], [0.0, 5.17, 23.6], [2.58, 7.75, 23.6], [2.58, 2.58, 23.6], [3.88, 9.14, 24.83], [1.22, 1.25, 24.84], [3.83, 3.93, 24.93], [1.32, 6.43, 24.94], [2.59, 5.2, 26.14], [2.54, 0.02, 26.19], [10.28, 2.57, 26.21], [0.02, 7.76, 26.27], [1.37, 3.92, 27.36], [3.8, 6.41, 27.43], [1.44, 9.05, 27.66], [3.89, 1.24, 27.47], [0.69, 0.52, 28.8], [10.23, 5.04, 28.64], [3.55, 8.5, 28.83], [2.17, 2.22, 28.66], [3.69, 3.61, 29.92], [1.24, 6.32, 29.99], [6.86, 4.58, 6.89], [8.45, 6.23, 6.96], [6.03, 9.7, 8.63], [10.25, 5.34, 8.23], [7.42, 7.88, 8.3], [7.95, 2.78, 7.95], [9.19, 9.04, 9.29], [6.45, 1.42, 9.19], [9.02, 3.98, 9.56], [6.46, 6.38, 9.71], [7.76, 5.13, 10.87], [7.71, 10.32, 10.47], [5.15, 2.53, 10.68], [5.18, 7.82, 10.79], [6.46, 3.88, 11.98], [8.99, 6.44, 12.0], [6.47, 9.17, 12.05], [9.02, 1.19, 12.0], [5.15, 0.0, 13.29], [5.15, 5.17, 13.29], [7.73, 7.75, 13.29], [7.73, 2.58, 13.29], [9.06, 9.11, 14.54], [6.4, 1.23, 14.54], [8.98, 3.94, 14.62], [6.49, 6.4, 14.62], [7.73, 5.17, 15.87], [7.73, 0.0, 15.87], [10.31, 2.58, 15.87], [5.15, 7.75, 15.87], [6.49, 3.94, 17.11], [8.98, 6.4, 17.11], [6.4, 9.11, 17.2], [9.06, 1.23, 17.2], [5.15, 0.0, 18.45], [10.31, 5.17, 18.45], [7.73, 7.75, 18.45], [7.73, 2.58, 18.45], [9.06, 9.11, 19.69], [6.4, 1.23, 19.69], [8.98, 3.94, 19.78], [6.49, 6.4, 19.78], [7.73, 5.17, 21.02], [7.73, 0.0, 21.02], [5.15, 2.58, 21.02], [5.15, 7.75, 21.02], [6.49, 3.94, 22.27], [8.98, 6.4, 22.27], [6.4, 9.11, 22.36], [9.06, 1.23, 22.36], [5.15, 0.0, 23.6], [5.15, 5.17, 23.6], [7.73, 7.75, 23.6], [7.73, 2.58, 23.6], [9.1, 9.09, 24.86], [6.46, 1.17, 24.86], [8.93, 3.97, 24.97], [6.44, 6.44, 24.92], [7.56, 5.15, 26.26], [7.85, 10.31, 26.26], [5.18, 2.54, 26.14], [5.12, 7.84, 26.21], [6.64, 3.42, 27.54], [8.94, 6.44, 27.47], [6.54, 9.02, 27.56], [9.19, 1.18, 27.6], [5.0, 10.1, 28.56], [5.81, 5.43, 27.64], [8.04, 7.91, 29.15], [6.28, 0.97, 29.89], [8.77, 3.64, 29.51], [6.35, 6.3, 29.53], [0.65, 3.13, 43.6], [0.72, 5.78, 43.18], [8.63, 3.38, 42.22], [3.19, 5.67, 42.06], [1.29, 3.76, 40.97], [9.7, 1.86, 40.1], [1.72, 6.79, 39.86], [9.45, 4.2, 38.68], [1.97, 4.45, 38.42], [9.02, 1.18, 37.48], [0.6, 3.08, 36.55], [0.85, 5.91, 36.29], [8.59, 3.33, 35.13], [3.19, 5.66, 34.88], [1.32, 3.72, 34.0], [9.72, 1.87, 32.93], [1.68, 6.73, 32.77], [9.54, 4.31, 31.76], [1.92, 4.31, 31.47], [9.0, 1.23, 30.26], [8.39, 5.72, 43.6], [8.45, 8.37, 43.18], [6.05, 5.97, 42.22], [0.61, 8.26, 42.06], [9.02, 6.35, 40.97], [7.12, 4.45, 40.1], [9.46, 9.37, 39.86], [6.87, 6.79, 38.68], [9.7, 7.03, 38.42], [6.44, 3.76, 37.48], [8.33, 5.66, 36.55], [8.58, 8.49, 36.29], [6.01, 5.94, 35.12], [0.61, 8.25, 34.88], [9.03, 6.35, 33.99], [7.11, 4.42, 32.96], [9.51, 9.42, 32.79], [6.89, 6.86, 31.82], [9.57, 7.14, 31.35], [6.37, 3.78, 30.26], [5.81, 8.3, 43.6], [5.88, 0.61, 43.18], [3.48, 8.55, 42.22], [8.35, 0.51, 42.06], [6.44, 8.93, 40.97], [4.54, 7.03, 40.1], [6.88, 1.62, 39.86], [4.3, 9.37, 38.68], [7.12, 9.62, 38.42], [3.86, 6.35, 37.48], [5.76, 8.25, 36.55], [6.0, 0.74, 36.29], [3.42, 8.5, 35.13], [8.33, 0.51, 34.88], [6.39, 9.0, 33.95], [4.47, 7.07, 32.93], [6.85, 1.61, 32.78], [4.36, 9.4, 31.36], [7.23, 9.57, 31.28], [3.84, 6.23, 30.31], [3.23, 0.55, 43.6], [3.3, 3.2, 43.18], [0.9, 0.8, 42.22], [5.77, 3.09, 42.06], [3.86, 1.18, 40.97], [1.96, 9.62, 40.1], [4.3, 4.2, 39.86], [1.72, 1.62, 38.68], [4.54, 1.86, 38.42], [1.29, 8.93, 37.48], [3.18, 0.49, 36.55], [3.42, 3.32, 36.29], [0.86, 0.74, 35.11], [5.76, 3.09, 34.88], [3.86, 1.17, 33.96], [2.03, 9.59, 32.92], [4.28, 4.17, 32.78], [1.7, 1.52, 31.42], [4.5, 1.79, 31.39], [1.25, 8.87, 30.36]], "largest_force_eV_per_A": 0.067}, "notes_on_the_results": {"known_limit": "Against measurements of liquid metals on crystals with a gap, this method's works of separation did worse than predicting no change. They are those of ideal, clean faces, and can be many times the measured ones, above all on diamond, SiC and nitrides. Our DFT code often warns that a k-mesh, which is shifted off Γ, lacks the crystal's symmetry. For 107 bulk crystals with that warning, the HSE06 gaps were within 0.1 eV of VASP's. Its effect on the slabs is untested. ", "warnings": ["Alone, the slab of NiSi₃P₄ has states deep in its gap, as a face that isn't fully reconstructed does. Its bare levels, the dipole and the work may therefore be far from a real surface's, and so may the line-up where the crystals hardly bond.", "The Fermi level has reached r²SCAN's own valence band, whose carriers hold it back, so the barriers are less sure. The edges are read just behind the relaxed atoms.", "The joined cell has rearranged, moving an atom of Si in NiSi₃P₄ by 2.4 Å, and another search could end elsewhere.", "The crystals have begun to react or mix, and the values include that. These atoms have lost at least half of their shortest bonds to their own crystal, and are bonded to the other: 2 P of NiSi₃P₄ (from Si to Ge), 1 Si of NiSi₃P₄ (from P to Ge) and 1 P of NiSi₃P₄ (from Si to Hf).", "Alone, the slab of NiSi₃P₄ has rearranged, moving an atom of Si by 1.3 Å. Its bare levels are that slab's, and the work is measured against it."]}, "run_times": ["structure search with the learned potential PET-MAD and D3 (224 atoms): 856 s on 16 vCPUs (AMD EPYC).", "r²SCAN+rVV10 potentials and edges of a bulk crystal in our DFT code (8 atoms): 7 s on 16 vCPUs (Intel Xeon).", "HSE06 band edges of a bulk crystal in our DFT code (8 atoms): 8 s on 16 vCPUs (AMD EPYC).", "r²SCAN+rVV10 relaxation of a slab in our DFT code, 7 runs (80 to 224 atoms): 196 to 1,152 s each on 16 vCPUs (AMD EPYC).", "r²SCAN+rVV10 single point of a slab in our DFT code, 3 runs (224 atoms): 418 to 744 s each on 60 vCPUs (AMD EPYC).", "r²SCAN+rVV10 single point of a slab in our DFT code, 4 runs (80 to 144 atoms): 100 to 193 s each on 16 vCPUs (AMD EPYC)."]}